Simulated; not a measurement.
{"formula": "LuSI", "space_group": "Pmmn", "property": "effective masses", "method": {"name": "r²SCAN+rVV10 without spin–orbit coupling or phonons, as the bare bands' conductivity masses, averaged over each edge's carriers at 300 K", "program": "The DFT code and BoltzTraP2 26.3.1", "known_error": "In our tests against HSE06 with spin–orbit coupling, r²SCAN's mean masses were 8% off for the electrons of 12 semiconductors and 13% off for the holes of nine, which were mostly too light."}, "notes": ["The layers lie in the ab plane.", "A carrier's mass is the harmonic mean over directions.", "The distance to the next band is the least at one k-point, among the states within 0.1 eV of the edge.", "Spin–orbit coupling on its heavy atoms can change the masses markedly.", "The remaining notes are on the crystal's structure and ground state.", "The gap in r²SCAN+rVV10 is typically 20 to 30% too narrow, by our tests.", "With spin–orbit coupling a gap in r²SCAN+rVV10 is usually too narrow, so it needn't be nearer the real one than the gap without."], "caution": "The crystal's structure or ground state is in some doubt; see the notes after the results.", "structure": {"origin_choice": 2, "cell": {"a": 4.053, "b": 5.239, "c": 9.077}, "sites": [["Lu", "2a", 0.25, 0.25, 0.1178], ["S", "2b", 0.25, 0.75, 0.075], ["I", "2b", 0.25, 0.75, 0.6433]], "relaxed_in": "r²SCAN+rVV10", "starting_structure": "a guess, made by putting other elements into another crystal's structure, and relaxing or resizing it with learned potentials"}, "values": {"electron_mass_mₑ": 0.71, "electron_masses_by_direction_mₑ": {"along a": 0.35, "along b": 1.2, "along c": 2.0}, "electron_mass_within_layers_mₑ": 0.54, "electron_density_of_states_mass_mₑ": 0.94, "effective_density_of_conduction_states_at_300_K_per_cm3": 2.3e+19, "conduction_bottom_at": "Γ", "distance_to_the_next_conduction_band_eV": 0.31, "hole_mass_mₑ": 0.6, "hole_masses_by_direction_mₑ": {"along a": 0.3, "along c": 1.2, "along b": 1.2}, "hole_mass_within_layers_mₑ": 0.48, "hole_density_of_states_mass_mₑ": 0.79, "effective_density_of_valence_states_at_300_K_per_cm3": 1.8e+19, "valence_top_at": "Γ", "distance_to_the_next_valence_band_eV": 0.15}, "ground_state": {"method": "r²SCAN+rVV10", "program": "dft", "energy_above_hull_meV_per_atom": 0, "magnetic_order": "none"}, "notes_on_the_results": {"notes": ["The remaining notes are on the crystal's structure and ground state.", "Learned potentials relaxed some other structures of this formula and put them higher, and DFT didn't calculate them, so one may still be lower."]}, "run_times": {"this_property": ["r²SCAN+rVV10 single point with band energies, 2 runs (6 atoms, 48 k-points): 14 s (bands at 60 k-points) and 20 s (bands at 78 k-points) on 4 vCPUs (Intel Xeon).", "r²SCAN+rVV10 single point with band energies, 4 runs (6 atoms, 48 k-points): from 5 s (bands at 275 k-points) to 12 s (bands at 320 k-points) on 16 vCPUs, summing to 37 s.", "BoltzTraP2, band interpolation and Boltzmann transport (6 atoms, 5 bands, 638 irreducible k-points): 32 s on 4 vCPUs (AMD EPYC).", "Together these used 14 vCPU-minutes."]}}